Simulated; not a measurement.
{"formula": "Y3Cu4As4O2", "space_group": "I4/mmm", "property": "plasma frequency and Fermi velocity", "method": {"name": "r²SCAN", "program": "The DFT code and BoltzTraP2 26.3.1", "known_error": "In our tests on 28 metals, its plasma frequencies missed the measured ones by 13% in the median and were mostly too high, most of all in the magnets Fe and FeSn, at 1.7 and 2.6 times the measured."}, "notes": ["BoltzTraP2 interpolated the bands from 641 irreducible k-points. The sums over the Fermi surface are at 300 K, without spin–orbit coupling. The plasma frequency is Drude's, unscreened. All electrons are taken to have one mean free path λ, which isn't calculated. Correlations that make electrons heavier are left out."], "values": {"plasma_frequency_eV": 3.09, "rms_fermi_velocity_1e5_m_per_s": 5.08, "resistivity_times_mean_free_path_1e-16_ohm_m2": 28.1, "lowest_plasma_frequency_eV": 0.73, "highest_plasma_frequency_eV": 3.74, "resistivity_times_mean_free_path_along_best_axis_1e-16_ohm_m2": 19.3, "resistivity_times_mean_free_path_along_worst_axis_1e-16_ohm_m2": 346}, "structure": {"cell": {"a": 3.924, "c": 27.949}, "sites": [["Y", "2a", 0, 0, 0], ["Y", "4e", 0, 0, 0.289], ["Cu", "8g", 0, 0.5, 0.0999], ["As", "4e", 0, 0, 0.1499], ["As", "4e", 0, 0, 0.4536], ["O", "4d", 0, 0.5, 0.25]], "relaxed_in": "r²SCAN", "starting_structure": "a guess, made by putting other elements into a structure that a learned potential had relaxed, and scaling its cell"}, "ground_state": {"method": "r²SCAN", "program": "dft", "energy_above_hull_meV_per_atom": 33, "magnetic_order": "none"}, "notes_on_the_results": {"notes": ["The plasma frequency is 3.74 eV in the ab plane and 0.73 along c, with a root mean square of 3.09. On their own k-mesh, these sums have 0.23 states per eV and atom at the Fermi level.", "The resistivity times λ is 19.3 × 10⁻¹⁶ Ω m² in the ab plane and 346 along c, with a harmonic mean of 28.1."]}, "run_times": {"this_property": ["r²SCAN single point with band energies (13 atoms, 200 k-points, bands at 45 k-points): 26 s on 4 vCPUs (Intel Xeon).", "r²SCAN single point with band energies, 6 runs (13 atoms, 200 k-points): from 14 s (bands at 119 k-points) to 54 s (bands at 320 k-points) on 16 vCPUs (Intel Xeon), summing to 3.5 min.", "BoltzTraP2, band interpolation and Boltzmann transport, 4 runs (13 atoms, 5 bands): from 3 s (119 irreducible k-points) to 5 s (641 irreducible k-points) on 4 vCPUs (AMD EPYC), summing to 15 s.", "Together these used 59 vCPU-minutes."]}}